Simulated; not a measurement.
{"formula": "Y3Rh7P2", "space_group": "Cmmm", "property": "orbital make-up of the electronic states", "method": {"name": "r²SCAN, with Löwdin's projections of the states", "program": "our DFT code", "known_error": "In our tests on 61 crystals, our DFT code and VASP agreed within 0.05 eV on a centre and 1 point on a share nine times in ten, but another choice of orbitals often changes a share by 10 to 60% of itself, and typically moves a centre by 0.1 eV, or by 0.3 for an early metal's d and 0.7 for a metal's p."}, "notes": ["Our DFT code projects the states on free atoms' orbitals, made orthogonal by Löwdin's method, and our own script averages over energy, so counts and shares are approximate.", "A shell's centre is the mean energy of the middle 80% of its filled states, over all its element's atoms, and its marks are the means around their 10% and 90% points. Its count includes its share of the bonds, so a formally empty shell has one too.", "Energies are from the Fermi level, and states are counted down to −12 eV, or −17 for Y 4d and P 3p. A shell may have gaps between its marks, so its centre is a mean and needn't be a level. Weight in a distant band can pull a mark far out, and the centre too.", "Densities of states are of both spins, and are converged to about 5%, except beside narrow peaks and in dips. Those at the Fermi level are averaged over about 0.1 eV, so beside a steep edge they take in its tail.", "The rest of the states lies in shells that aren't named, such as most elements' outer s, or in no orbital, as between the atoms. Most metals' empty p shells aren't projected on, so their neighbours' counts and shares take in part of that weight.", "The d shell of Y is wide enough to take in part of the neighbours' states, so its weight in the filled states and at the Fermi level can be too high."], "structure": {"cell": {"a": 4.036, "b": 24.931, "c": 4.009}, "sites": [["Y", "2a", 0, 0, 0], ["Y", "4i", 0, 0.1791, 0], ["Rh", "2c", 0.5, 0, 0.5], ["Rh", "4i", 0, 0.4149, 0], ["Rh", "4j", 0, 0.085, 0.5], ["Rh", "4j", 0, 0.2801, 0.5], ["P", "4j", 0, 0.3704, 0.5]], "relaxed_in": "r²SCAN", "starting_structure": "a guess, made by putting other elements into another crystal's structure, and relaxing or resizing it with learned potentials"}, "values": {"filled_shells": {"Y 4d": {"electrons_per_atom": 2.0, "centre_eV": -2.58, "lower_mark_eV": -5.6, "upper_mark_eV": -0.7}, "Rh 4d": {"electrons_per_atom": 8.3, "centre_eV": -2.49, "lower_mark_eV": -4.7, "upper_mark_eV": -0.9}, "P 3p": {"electrons_per_atom": 3.4, "centre_eV": -5.09, "lower_mark_eV": -6.3, "upper_mark_eV": -1.4}}, "states_at_the_fermi_level_per_eV_per_atom": 0.53, "mean_states_per_eV_per_atom_in_ranges_from_the_fermi_level": {"−1.5 to 0 eV": 1.03, "−0.3 to 0 eV": 0.61, "0 to 0.3 eV": 0.42, "0 to 1.5 eV": 0.44}, "shares_at_the_fermi_level_percent": {"Rh 4d": 61, "Y 4d": 14, "P 3p": 7, "the rest": 18}, "states_at_the_fermi_level_per_eV_per_atom_of_its_element": {"Y 4d": 0.29, "Rh 4d": 0.55, "P 3p": 0.23}}, "ground_state": {"method": "r²SCAN", "program": "our DFT code", "energy_above_hull_meV_per_atom": 0, "magnetic_order": "none"}, "notes_on_the_results": {"notes": ["Within 1.5 eV of the Fermi level the density of states, per eV and atom and averaged over about 0.1 eV, is highest (1.65) at −1.00 eV. Within 1.5 eV of the Fermi level it is lowest (0.35) at +0.55 eV."]}, "run_times": {"this_property": ["Our DFT code, r²SCAN single point with density of states (12 atoms, 9×9×9 k-mesh, 4,624-point k-mesh for the density of states): 76 s on 16 vCPUs (AMD EPYC)."]}}